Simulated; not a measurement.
{"material": "Pnma SrNbO₃(010) on Fd-3m Si(100)", "family": "metals on semiconductors and insulators", "design": {"substrate": "Si", "film": "SrNbO3", "fit": 1}, "method": "One abrupt interface between two stoichiometric slabs in vacuum, at 0 K, with the film strained to the substrate. Indices are on the axes of each space group's standard setting. Each crystal was relaxed beforehand in r²SCAN+rVV10 in VASP. The learned potential PET-MAD ranked its faces and endings, and with D3 chose the arrangement, and but for magnetic metals and some other magnets set the film's thinning and inner displacements and each slab's far face, which DFT holds as they are. r²SCAN+rVV10 in our DFT code (PAW, 480 eV, dipole correction) relaxed up to 6 Å on each side of the interface, and the same atoms of each slab alone, for up to three pairs of endings. The values are those of the pair with the highest work of separation less the cost of its two cuts, which is the potential's less what the bare slabs gain in DFT. Band edges are those of the unstrained bulk crystals in HSE06, plus any spin–orbit shift from r²SCAN in VASP, lined up by the atoms' potentials in each slab's middle, and followed to the interface along any field there.", "check_against_measurements": {"summary": "The barriers were compared with published measurements on 249 pairs, whatever face was measured and with a pair's two barriers related by its measured gap, and were 0.45 eV off for electrons and 0.53 for holes (root mean square), with the largest misses on wide gaps. Their differences between two substrates under one metal beat predicting none, though for electrons only narrowly without the gaps of over 5 eV, but those between two metals on one substrate didn't: they were 0.44 eV off against 0.38, though 70% of those measured at 0.2 eV or more had the right sign. The works were compared with those of 62 pairs, mostly from liquid drops on ceramics or glass and then raised by 28% (the median by which the solid metals' calculated surface energies exceed their liquids' measured surface tensions), and were 0.76 J/m² too high on average, most of all on nitrides, SiC and diamond, and their differences were worse than predicting none (1.04 against 0.54 J/m²). The dipole is unchecked. Where two metals' barriers were calculated to differ by 0.65 eV or more, the measured difference was typically a third of that, so a ranking of metals is the calculation's, and may not hold in real contacts. The 25 electron barriers that were calculated at 0.6 eV or less, with 1.5 eV or more for holes, were 0.5 eV too low on average. About a fifth of the library was added after this comparison: most of its magnets, ordered alloys and semimetals, every crystal of over 24 atoms, and those with Pr, Nd or a noble gas. Eleven electron barriers with those metals, seven of them Cr's, were then 0.77 eV off, or 0.43 without Cr on BN, which was 2.2 eV too low. Three more were stopped unfinished.", "properties": {"electron barrier": {"bar": "missed, with an error in a change of substrate of 0.63 eV, against a bar of 0.40 and 1.31 for predicting no change", "least_change_taken_as_resolved": "0.65 eV"}, "hole barrier": {"bar": "missed, with an error in a change of substrate of 0.80 eV, against a bar of 0.40 and 1.71 for predicting no change", "least_change_taken_as_resolved": "0.8 eV"}}, "failed": {"a barrier's change between two metals on one substrate": "an error of 0.44 eV, against a bar of 0.40 and 0.38 for predicting no change", "work of separation": "an error in a change of 1.04 J/m², against a bar of 0.45 and 0.54 for predicting no change"}}, "known_limit": "Against measurements of liquid metals on crystals with a gap, this method's works of separation did worse than predicting no change. They are those of ideal, clean faces, and can be many times the measured ones, above all on diamond, SiC and nitrides. Our DFT code often warns that a k-mesh, which is shifted off Γ, lacks the crystal's symmetry. For 107 bulk crystals with that warning, the HSE06 gaps were within 0.1 eV of VASP's. Its effect on the slabs is untested. A slab of diamond, Si, Ge or a Si–Ge alloy has its far face, away from the interface, capped with hydrogen, which the counts of atoms include.", "warnings": ["Nothing tests whether the two crystals would react, or whether this interface could be grown. Other faces, endings or oxygen contents can give very different values."], "caution": "Some of these results are doubtful; see the notes after them.", "substrate": {"formula": "Si", "space_group": "Fd-3m", "lattice_lengths_A": [5.431, 5.431, 5.431], "face": "(100)", "cells_in_the_ending": 1, "outer_planes_before_relaxing": "Si, Si at 1.4 Å, Si at 2.7 Å", "hse06_gap_eV": 1.12, "r2scan_rvv10_gap_without_spin_orbit_coupling_eV": 0.72, "spin_orbit_coupling_included": false, "bare_ionisation_energy_eV": 5.28, "bare_electron_affinity_eV": 4.17}, "film": {"formula": "SrNbO3", "space_group": "Pnma", "lattice_lengths_A": [5.676, 8.051, 5.684], "face": "(010)", "cells_in_the_ending": 1, "outer_planes_before_relaxing": "Nb₂O₄, Sr₂O₂ at 2.1 Å", "note": "The lattice lengths are the unstrained crystal's, and the bare levels the strained film's.", "bare_work_function_eV": 1.87}, "fit": "1 cell of SrNbO₃(010) on 2 of Si(100), with [001] along [001], in 29.5 Å² and 68 atoms; the film is strained by −4.3% and −4.5% in the plane and +3.9% along its normal", "values": {"electron_barrier_eV": 0.65, "hole_barrier_eV": 0.47, "work_of_separation_J_per_m2": 2.28, "shortest_distance_across_A": 2.64, "interface_dipole_eV": -2.94}, "standard_errors": {}, "definitions": {"electron_barrier_eV": "The substrate's conduction edge less the Fermi level.", "hole_barrier_eV": "The Fermi level less the substrate's valence edge.", "work_of_separation_J_per_m2": "The energy to part the interface into two relaxed slabs, with the film still strained.", "shortest_distance_across_A": "The shortest distance between an atom of the substrate and one of the film.", "interface_dipole_eV": "How far joining raises the film's levels against the substrate's, from where a common vacuum level puts them."}, "search": ["the learned potential PET-MAD, with D3's dispersion, relaxed 32 placings of 2 pairs of endings, and has a work of separation of 2.39 J/m² for this one", "Si ends, before relaxing and in one cell of its face, in Si, Si at 1.4 Å, Si at 2.7 Å", "SrNbO₃ ends, before relaxing and in one cell of its face, in Nb₂O₄, Sr₂O₂ at 2.1 Å"], "other_endings": ["in the same DFT with SrNbO₃ ending in Sr₂O₂, Nb₂O₄ at 2.0 Å, which ranks 0.72 J/m² behind: electron barrier 1.08 eV, hole barrier 0.04 eV, dipole −2.74 eV and work of separation 1.55 J/m² (its joined cell's furthest atom, of Si, moved 0.71 Å; less sure, for charge in r²SCAN's own bands, states deep in a bare slab's gap and a slab that may have changed form)"], "bonding": "shortest distance across 2.64 Å (Nb–Si, the film's atom first); contacts within 1.17 times their covalent radii and 0.7 Å of both atoms' shortest: Nb–Si 6.8 per nm² at 2.64 Å", "structure": {"cell_A": [[3.84, 3.84, 0.0], [-3.84, 3.84, 0.0], [0.0, 0.0, 50.4]], "symbols": "Si Si Si Si Si Si Si Si Si Si Si Si Si Si Si Si Si H H Si Si Si Si Si Si Si Si Si Si Si Si Si Si Si Si Si H H Sr Sr O O O O Nb Nb O O Sr Sr O O O O Nb Nb O O Sr Sr O O O O Nb Nb O O", "substrate_atoms": 38, "positions_from_the_learned_potential_A": [[1.92, 2.22, 8.49], [-0.0, 1.9, 9.78], [0.0, 7.66, 11.14], [-1.92, 3.84, 12.5], [-1.92, 5.76, 13.85], [0.0, 1.92, 15.21], [0.0, 0.0, 16.57], [-1.92, 3.84, 17.93], [-1.92, 5.76, 19.28], [0.0, 1.92, 20.64], [-3.84, 3.84, 22.0], [-1.92, 3.84, 23.36], [-1.92, 5.76, 24.71], [-0.0, 1.92, 26.02], [-0.0, 0.07, 27.44], [-1.92, 3.83, 28.81], [-1.26, 5.75, 30.06], [1.91, 3.69, 8.27], [-1.92, 5.5, 7.12], [-1.92, 2.22, 8.49], [-0.0, 5.74, 9.78], [0.0, 3.82, 11.14], [1.92, 3.84, 12.5], [1.92, 5.76, 13.85], [0.0, 5.76, 15.21], [0.0, 3.84, 16.57], [1.92, 3.84, 17.93], [-1.92, 1.92, 19.28], [0.0, 5.76, 20.64], [0.0, 3.84, 22.0], [1.92, 3.84, 23.36], [1.92, 5.76, 24.71], [-0.0, 5.75, 26.12], [-0.0, 3.76, 27.44], [1.92, 3.83, 28.81], [1.25, 5.75, 30.05], [-1.93, 3.69, 8.27], [1.92, 5.5, 7.12], [-0.03, 3.84, 43.26], [3.82, 3.85, 43.26], [-1.96, 5.7, 43.28], [-1.89, 1.92, 43.28], [-0.01, 6.22, 41.24], [1.43, 3.82, 41.23], [1.91, 5.74, 41.21], [-1.93, 5.74, 41.21], [-0.01, 1.43, 41.15], [-1.46, 3.82, 41.16], [0.01, 3.78, 39.08], [0.01, 7.64, 39.08], [-1.89, 5.78, 39.11], [1.86, 5.72, 39.11], [-1.5, 3.84, 37.07], [-0.01, 1.48, 37.14], [1.91, 1.91, 36.97], [1.91, 5.75, 36.97], [1.46, 3.84, 37.02], [-0.01, 6.2, 36.95], [-0.01, 3.8, 34.75], [-0.01, 0.03, 34.74], [1.77, 1.89, 35.02], [-1.78, 1.92, 35.03], [-0.01, 5.74, 33.22], [1.92, 3.83, 33.01], [1.88, 5.75, 32.59], [-1.9, 5.75, 32.6], [-0.01, 1.92, 32.73], [-1.94, 3.83, 32.99]], "relaxed_positions_A": [[1.92, 2.22, 8.49], [-0.0, 1.9, 9.78], [0.0, 7.66, 11.14], [-1.92, 3.84, 12.5], [-1.92, 5.76, 13.85], [0.0, 1.92, 15.21], [0.0, 0.0, 16.57], [-1.92, 3.84, 17.93], [-1.92, 5.76, 19.28], [0.0, 1.92, 20.64], [-3.84, 3.84, 22.0], [-1.92, 3.84, 23.36], [-1.92, 5.76, 24.71], [-0.0, 1.92, 26.02], [-0.0, 0.08, 27.44], [-1.92, 3.84, 28.81], [-1.24, 5.76, 30.04], [1.91, 3.69, 8.27], [-1.92, 5.5, 7.12], [-1.92, 2.22, 8.49], [-0.0, 5.74, 9.78], [0.0, 3.82, 11.14], [1.92, 3.84, 12.5], [1.92, 5.76, 13.85], [0.0, 5.76, 15.21], [0.0, 3.84, 16.57], [1.92, 3.84, 17.93], [-1.92, 1.92, 19.28], [0.0, 5.76, 20.64], [0.0, 3.84, 22.0], [1.92, 3.84, 23.36], [1.92, 5.76, 24.71], [-0.0, 5.76, 26.13], [-0.0, 3.76, 27.44], [1.92, 3.84, 28.81], [1.24, 5.76, 30.04], [-1.93, 3.69, 8.27], [1.92, 5.5, 7.12], [-0.03, 3.84, 43.19], [3.82, 3.86, 43.19], [-1.96, 5.7, 43.21], [-1.89, 1.92, 43.21], [-0.01, 6.23, 41.17], [1.43, 3.83, 41.16], [1.91, 5.75, 41.14], [-1.93, 5.75, 41.14], [-0.01, 1.43, 41.08], [-1.46, 3.83, 41.09], [0.01, 3.79, 39.02], [0.02, 7.64, 39.01], [-1.89, 5.78, 39.04], [1.86, 5.72, 39.04], [-1.49, 3.83, 36.99], [-0.01, 1.47, 37.06], [1.91, 1.91, 36.93], [1.92, 5.75, 36.92], [1.47, 3.83, 36.95], [-0.01, 6.2, 36.88], [-0.01, 3.83, 34.73], [-0.01, 0.02, 34.73], [1.77, 1.89, 34.95], [-1.78, 1.92, 34.95], [-0.01, 5.75, 33.12], [1.92, 3.84, 32.96], [1.89, 5.76, 32.59], [-1.91, 5.76, 32.6], [-0.01, 1.93, 32.63], [-1.94, 3.84, 32.94]], "largest_force_eV_per_A": 0.062}, "notes_on_the_results": {"warnings": ["Alone, the slab of Si has states deep in its gap, as a face that isn't fully reconstructed does. Its bare levels, the dipole and the work may therefore be far from a real surface's.", "In the joined cell, through much of the slab of SrNbO₃, some distances between neighbours have changed by about 0.5 Å beyond any strain, so it may no longer have the structure that is named."]}, "run_times": ["structure search with the learned potential PET-MAD and D3 (68 atoms): 229 s on 16 vCPUs (AMD EPYC).", "r²SCAN+rVV10 potentials and edges of a bulk crystal in our DFT code (2 atoms): 5 s on 16 vCPUs (Intel Xeon).", "HSE06 band edges of a bulk crystal in our DFT code (2 atoms): 6 s on 16 vCPUs (Intel Xeon).", "r²SCAN+rVV10 relaxation of a slab in our DFT code, 3 runs (30 to 68 atoms): 271 to 981 s each on 16 vCPUs (AMD EPYC, Intel Xeon).", "r²SCAN+rVV10 single point of a slab in our DFT code, 3 runs (30 to 68 atoms): 46 to 294 s each on 16 vCPUs (AMD EPYC, Intel Xeon).", "r²SCAN+rVV10 relaxation of a slab in our DFT code, 2 runs (38 to 68 atoms): 62 to 136 s each on 16 vCPUs (AMD EPYC, Intel Xeon).", "r²SCAN+rVV10 single point of a slab in our DFT code, 2 runs (38 to 68 atoms): 18 to 113 s each on 16 vCPUs (AMD EPYC, Intel Xeon)."]}